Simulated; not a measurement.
{"formula": "InZr5S8", "space_group": "C2/m", "property": "Bader charges", "method": {"name": "r²SCAN, with Bader's analysis of the density", "program": "our DFT code", "known_error": "In our tests on over 100 crystals, our DFT code's and VASP's mean charges of an element differed by 0.01 e in the median, and by about 0.3 e at most, in perchlorates, where our DFT code's match a calculation with all the electrons."}, "notes": ["Sites are numbered by element in the order of the structure's list, and are given only where an element's atoms differ by 0.05 e or more.", "A Bader charge is not an oxidation state: in a salt it's usually smaller, and in an alloy it also counts how the atoms share the space.", "Our own script averages the atoms' charges, and gives any maximum of the density on a bond between two like atoms of a non-metal or metalloid to those atoms.", "Electrons between the atoms, as in an electride, count as an atom's unless the density has a maximum there."], "caution": "The crystal's structure or ground state is in some doubt; see the notes after the results.", "structure": {"cell": {"a": 18.673, "b": 3.615, "c": 9.448, "beta": 104.11}, "sites": [["In", "2a", 0, 0, 0], ["Zr", "2d", 0, 0.5, 0.5], ["Zr", "4i", 0.1653, 0, 0.4912], ["Zr", "4i", 0.2062, 0, 0.8486], ["S", "4i", 0.076, 0, 0.6647], ["S", "4i", 0.2594, 0, 0.3288], ["S", "4i", 0.339, 0, 0.0017], ["S", "4i", 0.4114, 0, 0.6723]], "relaxed_in": "r²SCAN", "starting_structure": "a guess, made by putting other elements into another crystal's structure, and relaxing or resizing it with learned potentials"}, "values": {"mean_charges_e": {"In": 0.7, "Zr": 1.91, "S": -1.28}, "charges_of_unlike_sites_e": {"Zr1": 2.0, "Zr2": 1.88, "Zr3": 1.9, "S1": -1.28, "S2": -1.41, "S3": -1.23, "S4": -1.21}, "mean_basin_volumes_Å3": {"In": 31.9, "Zr": 13.2, "S": 26.4}}, "ground_state": {"method": "r²SCAN", "program": "our DFT code", "energy_above_hull_meV_per_atom": 59, "magnetic_order": "none", "kind_of_order_is_decided_in_this_method": false}, "notes_on_the_results": {"notes": ["The remaining notes are on the crystal's structure and ground state.", "The magnetic order is undecided, since the lowest states are too close to rank with confidence."]}, "run_times": {"this_property": ["Our DFT code, r²SCAN single point with Bader charges (14 atoms, 360 k-points): 18 s on 16 vCPUs (AMD EPYC)."]}}